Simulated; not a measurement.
{"formula": "Ti5Ge2As2", "space_group": "Cmce", "property": "Bader charges", "method": {"name": "r²SCAN, with Bader's analysis of the density", "program": "our DFT code", "known_error": "In our tests on over 100 crystals, our DFT code's and VASP's mean charges of an element differed by 0.01 e in the median, and by about 0.3 e at most, in perchlorates, where our DFT code's match a calculation with all the electrons."}, "notes": ["Sites are numbered by element in the order of the structure's list, and are given only where an element's atoms differ by 0.05 e or more.", "A Bader charge is not an oxidation state: in a salt it's usually smaller, and in an alloy it also counts how the atoms share the space.", "Our own script averages the atoms' charges, and gives any maximum of the density on a bond between two like atoms of a non-metal or metalloid to those atoms.", "Electrons between the atoms, as in an electride, count as an atom's unless the density has a maximum there."], "structure": {"cell": {"a": 12.797, "b": 6.786, "c": 6.714}, "sites": [["Ti", "4a", 0, 0, 0], ["Ti", "16g", 0.1371, 0.162, 0.3358], ["Ge", "8f", 0, 0.1346, 0.633], ["As", "8d", 0.2019, 0, 0]], "relaxed_in": "r²SCAN", "starting_structure": "a guess, made by putting other elements into another crystal's structure, and relaxing or resizing it with learned potentials"}, "values": {"mean_charges_e": {"Ti": 1.27, "Ge": -1.53, "As": -1.64}, "charges_of_unlike_sites_e": {"Ti1": 1.19, "Ti2": 1.29}, "mean_basin_volumes_Å3": {"Ti": 11.0, "Ge": 21.2, "As": 24.2}}, "ground_state": {"method": "r²SCAN", "program": "our DFT code", "energy_above_hull_meV_per_atom": 0, "magnetic_order": "none"}, "run_times": {"this_property": ["Our DFT code, r²SCAN single point with Bader charges (18 atoms, 336 k-points): 20 s on 16 vCPUs (AMD EPYC)."]}}